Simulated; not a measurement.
{"material": "P6₃mc BeO(10-10) on P4₂/mnm FeGa₃(111)", "family": "junctions of semiconductors and insulators", "design": {"substrate": "FeGa3", "film": "BeO", "fit": 1}, "method": "One abrupt interface between two stoichiometric slabs in vacuum, at 0 K, with the film strained to the substrate. Indices are on the axes of each space group's standard setting. Each crystal was relaxed beforehand in r²SCAN+rVV10 in VASP. The learned potential PET-MAD ranked its faces and endings, and with D3 chose the arrangement, and but for magnetic metals and some other magnets set the film's thinning and inner displacements and each slab's far face, which DFT holds as they are. r²SCAN+rVV10 in our DFT code (PAW, 480 eV, dipole correction) relaxed up to 6 Å on each side of the interface, and the same atoms of each slab alone, for up to three pairs of endings. The values are those of the pair with the highest work of separation less the cost of its two cuts, which is the potential's less what the bare slabs gain in DFT. Band edges are those of the unstrained bulk crystals in HSE06, plus any spin–orbit shift from r²SCAN in VASP, lined up by the atoms' potentials in each slab's middle, and followed to the interface along any field there.", "check_against_measurements": {"summary": "The valence offsets were compared with published measurements on 103 pairs, whatever face was measured, and the conduction offsets on 40, many of them derived from measured gaps. They were 0.91 and 0.93 eV off (root mean square). Half of the valence offsets were within 0.38 eV, but 19 missed by over 1 eV, and the worst by 3.9 eV. Sorted afterwards, those with a face that is said to be made neutral by a partly filled plane, or with a warning of a field, did no better than predicting no change, and those with a gap of over 6 eV were about 1.2 eV off. The work and the dipole are unchecked. About a fifth of the library was added after this comparison: most of its magnets, ordered alloys and semimetals, every crystal of over 24 atoms, and those with Pr, Nd or a noble gas.", "properties": {"valence offset": {"bar": "missed, with a mean error in a change of 0.92 eV, against a bar of 0.35 and 1.76 for predicting no change", "least_change_taken_as_resolved": "0.95 eV"}, "conduction offset": {"bar": "missed, with a mean error in a change of 0.70 eV, against a bar of 0.35 and 1.42 for predicting no change", "least_change_taken_as_resolved": "0.95 eV"}}}, "warnings": ["Nothing tests how far the two crystals would react in time, or whether this interface could be grown. Other faces, endings or oxygen contents can give very different values."], "caution": "Some of these results are doubtful; see the notes after them.", "substrate": {"formula": "FeGa3", "space_group": "P4_2/mnm", "lattice_lengths_A": [6.168, 6.168, 6.461], "face": "(111)", "cells_in_the_ending": 1, "outer_planes_before_relaxing": "Ga₂, FeGa₂ at 0.9 Å, Fe₂Ga₃ at 1.8 Å, Ga at 2.1 Å (the cut goes through a plane of Ga₄, and leaves it partly filled, with Ga₂)", "on_the_relaxed_bare_face": "each element's outermost atom lies at a depth of 0.0 Å for Ga and 1.1 Å for Fe", "hse06_gap_eV": 0.92, "r2scan_rvv10_gap_without_spin_orbit_coupling_eV": 0.58, "spin_orbit_coupling_included": true, "bare_ionisation_energy_eV": 4.88, "bare_electron_affinity_eV": 3.96}, "film": {"formula": "BeO", "space_group": "P6_3mc", "lattice_lengths_A": [2.689, 2.689, 4.366], "face": "(10-10)", "cells_in_the_ending": 1, "outer_planes_before_relaxing": "BeO, BeO at 0.8 Å, BeO at 2.3 Å", "on_the_relaxed_bare_face": "each element's outermost atom lies at a depth of 0.0 Å for O and 0.2 Å for Be", "note": "The lattice lengths are the unstrained crystal's, and the bare levels the strained film's.", "hse06_gap_eV": 9.59, "r2scan_rvv10_gap_without_spin_orbit_coupling_eV": 8.51, "spin_orbit_coupling_included": false, "bare_ionisation_energy_eV": 8.48, "bare_electron_affinity_eV": -1.11}, "fit": "6 cells of BeO(10-10) on 1 of FeGa₃(111), with [0001] along [1-10], in 68.0 Å² and 280 atoms; the film is strained by −0.1% and −3.4% in the plane and +0.9% along its normal", "values": {"valence_offset_eV": -3.89, "conduction_offset_eV": 4.78, "work_of_separation_J_per_m2": 0.66, "shortest_distance_across_A": 2.02, "interface_dipole_eV": -0.29, "alignment": "straddling (type I), with the lower conduction edge in FeGa₃ and the higher valence edge in FeGa₃"}, "standard_errors": {"work_of_separation_J_per_m2": 0.04, "valence_offset_eV": 0.46, "conduction_offset_eV": 0.46, "interface_dipole_eV": 0.36, "shortest_distance_across_A": 0.06}, "definitions": {"valence_offset_eV": "The film's valence edge less the substrate's.", "conduction_offset_eV": "The film's conduction edge less the substrate's.", "work_of_separation_J_per_m2": "The energy to part the interface into two relaxed slabs, with the film still strained.", "shortest_distance_across_A": "The shortest distance between an atom of the substrate and one of the film.", "interface_dipole_eV": "How far joining raises the film's levels against the substrate's, from where a common vacuum level puts them.", "standard_errors": "Rough allowances for tied endings, a field in a slab, charge in r²SCAN's bands or a semimetal's gap on the k-mesh. They aren't statistical, and leave out the method's own error."}, "search": ["the learned potential PET-MAD, with D3's dispersion, relaxed 32 placings of 2 pairs of endings, and has a work of separation of 0.88 J/m² for this one", "FeGa₃ ends, before relaxing and in one cell of its face, in Ga₂, FeGa₂ at 0.9 Å, Fe₂Ga₃ at 1.8 Å, Ga at 2.1 Å (the cut goes through a plane of Ga₄, and leaves it partly filled, with Ga₂)", "BeO ends, before relaxing and in one cell of its face, in BeO, BeO at 0.8 Å, BeO at 2.3 Å"], "other_endings": ["in the same DFT with FeGa₃ ending in Ga₂, FeGa₂ at 1.1 Å, Fe₂Ga₃ at 1.9 Å, Ga at 2.2 Å (the cut goes through a plane of Ga₃, and leaves it partly filled, with Ga₂), which ranks 0.01 J/m² behind: valence offset −4.82 eV, conduction offset +3.85 eV, dipole −1.01 eV and work of separation 0.74 J/m², with a bare ionisation energy of 4.67 eV for FeGa₃ and O–Ga nearest across (its joined cell's furthest atom, of Ga, moved 1.33 Å; less sure, for a field in a slab, next to no gap in the joined cell, states deep in a bare slab's gap and a rearranged joined cell)", "another pair of endings ties with the first, in this ranking or in the potential's alone, so its values could have come first"], "bonding": "shortest distance across 2.02 Å (O–Ga, the film's atom first); contacts within 1.17 times their covalent radii and 0.7 Å of both atoms' shortest: O–Ga 1.5 per nm² at 2.02 Å, Be–Ga 1.5 per nm² at 2.34 Å, Be–Fe 1.5 per nm² at 2.48 Å", "structure": {"cell_A": [[8.722, 0.0, 0.0], [4.361, 7.795, 0.0], [0.0, 0.0, 56.0]], "symbols": "Ga Ga Ga Ga Fe Ga Fe Fe Ga Ga Ga Fe Ga Ga Ga Ga Ga Ga Ga Ga Fe Ga Fe Fe Ga Ga Ga Fe Ga Ga Ga Ga Ga Ga Ga Ga Fe Ga Fe Fe Ga Ga Ga Fe Ga Ga Ga Ga Ga Ga Ga Ga Fe Ga Fe Fe Ga Ga Ga Fe Ga Ga Ga Ga Ga Ga Ga Ga Fe Ga Fe Fe Ga Ga Ga Fe Ga Ga Ga Ga Ga Ga Ga Ga Fe Ga Fe Fe Ga Ga Ga Fe Ga Ga Ga Ga Ga Ga Ga Ga Fe Ga Fe Fe Ga Ga Ga Fe Ga Ga Ga Ga Be O Be O Be O Be O Be O Be O Be O Be O Be O Be O Be O Be O Be O Be O Be O Be O Be O Be O Be O Be O Be O Be O Be O Be O Be O Be O Be O Be O Be O Be O Be O Be O Be O Be O Be O Be O Be O Be O Be O Be O Be O Be O Be O Be O Be O Be O Be O Be O Be O Be O Be O Be O Be O Be O Be O Be O Be O Be O Be O Be O Be O Be O Be O Be O Be O Be O Be O Be O Be O Be O Be O Be O Be O Be O Be O Be O Be O Be O Be O Be O Be O Be O Be O Be O", "substrate_atoms": 112, "positions_from_the_learned_potential_A": [[10.92, 5.12, 7.25], [4.22, 6.54, 7.56], [5.75, 2.85, 8.29], [2.92, 2.7, 8.24], [4.37, 0.88, 8.41], [8.67, 6.26, 8.58], [9.94, 4.15, 9.08], [7.53, 4.14, 9.17], [6.55, 0.24, 8.8], [2.16, 0.16, 8.73], [8.72, 2.06, 9.04], [4.37, 7.55, 9.59], [11.69, 5.52, 10.0], [5.76, 5.51, 9.91], [4.37, 1.2, 10.67], [6.63, 2.92, 10.9], [2.12, 2.92, 10.86], [8.74, 4.82, 11.06], [1.36, 0.31, 11.6], [7.37, 0.31, 11.61], [4.36, 6.08, 11.93], [4.37, 3.75, 12.37], [5.74, 1.71, 12.65], [2.99, 1.72, 12.64], [6.52, 5.64, 12.66], [10.92, 5.65, 12.68], [8.72, 7.5, 12.92], [8.72, 5.17, 13.33], [7.37, 3.14, 13.6], [10.08, 3.14, 13.6], [4.36, 6.57, 14.29], [2.18, 0.51, 14.46], [6.54, 0.51, 14.46], [4.36, 2.24, 14.63], [10.08, 5.67, 15.32], [7.37, 5.67, 15.32], [8.72, 3.64, 15.59], [8.72, 1.31, 16.0], [5.73, 7.08, 16.27], [11.72, 7.08, 16.27], [2.18, 3.18, 16.27], [6.54, 3.18, 16.27], [4.36, 5.06, 16.53], [4.36, 2.73, 16.94], [3.01, 0.7, 17.22], [5.72, 0.7, 17.22], [8.72, 4.13, 17.9], [10.9, 5.86, 18.07], [6.54, 5.86, 18.07], [4.36, 7.59, 18.25], [5.72, 3.23, 18.93], [3.01, 3.23, 18.93], [4.36, 1.2, 19.21], [8.72, 6.67, 19.62], [10.09, 4.64, 19.88], [7.36, 4.64, 19.88], [6.54, 0.74, 19.88], [2.18, 0.74, 19.88], [8.72, 2.62, 20.15], [8.72, 0.29, 20.56], [11.73, 6.05, 20.83], [5.72, 6.05, 20.83], [4.36, 1.69, 21.52], [6.54, 3.42, 21.69], [2.18, 3.42, 21.69], [8.72, 5.15, 21.86], [1.35, 0.79, 22.55], [7.37, 0.79, 22.55], [4.36, 6.56, 22.82], [4.36, 4.23, 23.23], [5.73, 2.2, 23.5], [2.99, 2.2, 23.5], [6.54, 6.1, 23.5], [10.9, 6.1, 23.5], [4.36, 0.18, 23.76], [8.72, 5.64, 24.17], [7.37, 3.61, 24.45], [10.08, 3.61, 24.45], [4.36, 7.05, 25.13], [2.18, 0.98, 25.3], [6.54, 0.98, 25.3], [4.36, 2.71, 25.48], [10.08, 6.15, 26.16], [7.37, 6.15, 26.16], [8.72, 4.12, 26.44], [8.74, 1.79, 26.92], [5.75, 7.58, 27.17], [11.71, 7.59, 27.15], [2.2, 3.62, 27.0], [6.52, 3.61, 26.96], [4.38, 5.55, 27.39], [4.38, 3.19, 27.77], [3.05, 1.15, 28.19], [5.74, 1.17, 28.28], [8.66, 4.5, 28.71], [10.76, 6.38, 28.84], [6.56, 6.38, 29.0], [8.7, 0.32, 29.23], [5.9, 3.72, 29.52], [2.94, 3.76, 29.52], [4.42, 1.83, 30.27], [8.69, 7.21, 30.76], [9.93, 5.13, 30.58], [7.41, 5.08, 30.74], [6.48, 1.27, 31.35], [2.25, 1.28, 31.02], [8.72, 3.05, 31.26], [8.78, 0.64, 31.63], [11.7, 6.55, 31.38], [5.72, 6.39, 31.79], [5.34, 3.65, 31.93], [2.68, 3.92, 31.96], [10.4, 4.82, 48.5], [3.15, 4.82, 48.75], [3.7, 6.12, 48.08], [5.34, 6.12, 47.99], [10.27, 6.12, 46.37], [11.89, 6.12, 46.42], [3.7, 4.82, 45.64], [5.35, 4.82, 45.62], [10.25, 4.82, 44.07], [3.17, 4.83, 44.09], [3.71, 6.12, 43.28], [5.35, 6.13, 43.27], [10.25, 6.12, 41.72], [11.89, 6.12, 41.74], [3.71, 4.82, 40.93], [5.35, 4.83, 40.92], [10.25, 4.82, 39.37], [3.17, 4.83, 39.39], [3.71, 6.12, 38.58], [5.35, 6.13, 38.57], [10.24, 6.13, 37.04], [11.89, 6.13, 37.04], [12.44, 7.43, 36.28], [5.34, 7.43, 36.2], [10.23, 4.84, 34.67], [3.17, 4.83, 34.72], [3.8, 6.13, 34.14], [5.34, 6.11, 33.9], [6.04, 4.82, 48.5], [7.51, 4.82, 48.75], [8.06, 6.12, 48.08], [9.71, 6.12, 47.99], [5.9, 6.12, 46.37], [7.52, 6.12, 46.42], [8.06, 4.82, 45.64], [9.71, 4.82, 45.62], [5.89, 4.82, 44.07], [7.53, 4.83, 44.09], [8.07, 6.12, 43.28], [9.71, 6.13, 43.27], [5.89, 6.12, 41.72], [7.53, 6.12, 41.74], [8.07, 4.82, 40.93], [9.71, 4.83, 40.92], [5.89, 4.82, 39.37], [7.53, 4.83, 39.39], [8.07, 6.12, 38.58], [9.71, 6.13, 38.57], [5.88, 6.13, 37.03], [7.52, 6.13, 37.02], [8.09, 7.42, 36.29], [9.7, 7.43, 36.24], [5.9, 4.83, 34.68], [7.52, 4.84, 34.67], [8.2, 6.12, 34.09], [9.7, 6.13, 33.95], [6.04, 2.23, 48.5], [7.51, 2.23, 48.75], [8.06, 3.53, 48.08], [9.71, 3.53, 47.99], [5.9, 3.53, 46.37], [7.52, 3.53, 46.42], [8.06, 2.23, 45.64], [9.71, 2.23, 45.62], [5.89, 2.23, 44.07], [7.53, 2.23, 44.09], [8.07, 3.52, 43.28], [9.71, 3.53, 43.27], [5.89, 3.53, 41.72], [7.53, 3.53, 41.74], [8.07, 2.23, 40.93], [9.71, 2.23, 40.92], [5.89, 2.23, 39.37], [7.53, 2.23, 39.39], [8.07, 3.52, 38.58], [9.71, 3.53, 38.57], [5.88, 3.52, 37.04], [7.53, 3.52, 37.02], [8.09, 4.83, 36.3], [9.7, 4.82, 36.25], [5.89, 2.2, 34.67], [7.51, 2.23, 34.67], [8.19, 3.53, 34.16], [9.68, 3.53, 33.95], [1.68, 2.23, 48.5], [3.15, 2.23, 48.75], [3.7, 3.53, 48.08], [5.34, 3.53, 47.99], [10.27, 3.53, 46.37], [3.16, 3.53, 46.42], [3.7, 2.23, 45.64], [5.35, 2.23, 45.62], [1.53, 2.23, 44.07], [3.17, 2.23, 44.09], [3.71, 3.52, 43.28], [5.35, 3.53, 43.27], [10.25, 3.53, 41.72], [3.17, 3.53, 41.74], [3.71, 2.23, 40.93], [5.35, 2.23, 40.92], [1.53, 2.23, 39.37], [3.17, 2.23, 39.39], [3.71, 3.52, 38.58], [5.35, 3.53, 38.57], [10.24, 3.52, 37.03], [3.16, 3.52, 37.03], [3.72, 4.82, 36.3], [5.35, 4.83, 36.23], [1.49, 2.21, 34.6], [3.15, 2.21, 34.65], [3.76, 3.54, 34.03], [5.34, 3.53, 33.91], [10.4, 7.42, 48.5], [11.87, 7.42, 48.75], [8.06, 0.93, 48.08], [0.98, 0.93, 47.99], [5.9, 0.93, 46.37], [7.52, 0.93, 46.42], [12.42, 7.42, 45.64], [5.35, 7.42, 45.62], [10.25, 7.42, 44.07], [11.89, 7.42, 44.09], [8.07, 0.93, 43.28], [0.99, 0.93, 43.27], [5.89, 0.93, 41.72], [7.53, 0.93, 41.74], [12.43, 7.42, 40.93], [5.35, 7.42, 40.92], [10.25, 7.42, 39.37], [11.89, 7.42, 39.39], [8.07, 0.93, 38.58], [0.99, 0.93, 38.57], [5.88, 0.93, 37.04], [7.52, 0.93, 37.03], [8.09, 2.21, 36.28], [9.71, 2.21, 36.2], [10.24, 7.42, 34.64], [11.88, 7.42, 34.69], [8.08, 0.92, 33.97], [0.9, 0.91, 33.79], [6.04, 7.42, 48.5], [7.51, 7.42, 48.75], [3.7, 0.93, 48.08], [5.34, 0.93, 47.99], [1.54, 0.93, 46.37], [3.16, 0.93, 46.42], [8.06, 7.42, 45.64], [9.71, 7.42, 45.62], [5.89, 7.42, 44.07], [7.53, 7.42, 44.09], [3.71, 0.93, 43.28], [5.35, 0.93, 43.27], [1.53, 0.93, 41.72], [3.17, 0.93, 41.74], [8.07, 7.42, 40.93], [9.71, 7.42, 40.92], [5.89, 7.42, 39.37], [7.53, 7.42, 39.39], [3.71, 0.93, 38.58], [5.35, 0.93, 38.57], [1.52, 0.93, 37.03], [3.16, 0.93, 37.02], [3.71, 2.23, 36.28], [5.34, 2.23, 36.23], [5.86, 7.45, 34.61], [7.51, 7.43, 34.62], [3.85, 0.93, 34.13], [5.35, 0.93, 33.92]], "relaxed_positions_A": [[10.92, 5.12, 7.25], [4.22, 6.54, 7.56], [5.75, 2.85, 8.29], [2.92, 2.7, 8.24], [4.37, 0.88, 8.41], [8.67, 6.26, 8.58], [9.94, 4.15, 9.08], [7.53, 4.14, 9.17], [6.55, 0.24, 8.8], [2.16, 0.16, 8.73], [8.72, 2.06, 9.04], [4.37, 7.55, 9.59], [11.69, 5.52, 10.0], [5.76, 5.51, 9.91], [4.37, 1.2, 10.67], [6.63, 2.92, 10.9], [2.12, 2.92, 10.86], [8.74, 4.82, 11.06], [1.36, 0.31, 11.6], [7.37, 0.31, 11.61], [4.36, 6.08, 11.93], [4.37, 3.75, 12.37], [5.74, 1.71, 12.65], [2.99, 1.72, 12.64], [6.52, 5.64, 12.66], [10.92, 5.65, 12.68], [8.72, 7.5, 12.92], [8.72, 5.17, 13.33], [7.37, 3.14, 13.6], [10.08, 3.14, 13.6], [4.36, 6.57, 14.29], [2.18, 0.51, 14.46], [6.54, 0.51, 14.46], [4.36, 2.24, 14.63], [10.08, 5.67, 15.32], [7.37, 5.67, 15.32], [8.72, 3.64, 15.59], [8.72, 1.31, 16.0], [5.73, 7.08, 16.27], [11.72, 7.08, 16.27], [2.18, 3.18, 16.27], [6.54, 3.18, 16.27], [4.36, 5.06, 16.53], [4.36, 2.73, 16.94], [3.01, 0.7, 17.22], [5.72, 0.7, 17.22], [8.72, 4.13, 17.9], [10.9, 5.86, 18.07], [6.54, 5.86, 18.07], [4.36, 7.59, 18.25], [5.72, 3.23, 18.93], [3.01, 3.23, 18.93], [4.36, 1.2, 19.21], [8.72, 6.67, 19.62], [10.09, 4.64, 19.88], [7.36, 4.64, 19.88], [6.54, 0.74, 19.88], [2.18, 0.74, 19.88], [8.72, 2.62, 20.15], [8.72, 0.29, 20.56], [11.73, 6.05, 20.83], [5.72, 6.05, 20.83], [4.36, 1.69, 21.52], [6.54, 3.42, 21.69], [2.18, 3.42, 21.69], [8.72, 5.15, 21.86], [1.35, 0.79, 22.55], [7.37, 0.79, 22.55], [4.36, 6.56, 22.82], [4.36, 4.23, 23.23], [5.73, 2.2, 23.5], [2.99, 2.2, 23.5], [6.54, 6.1, 23.5], [10.9, 6.1, 23.5], [4.36, 0.18, 23.76], [8.72, 5.64, 24.17], [7.37, 3.61, 24.45], [10.08, 3.61, 24.45], [4.36, 7.05, 25.13], [2.18, 0.98, 25.3], [6.54, 0.98, 25.3], [4.36, 2.71, 25.48], [10.08, 6.15, 26.16], [7.37, 6.15, 26.16], [8.72, 4.12, 26.44], [8.73, 1.79, 26.9], [5.75, 7.58, 27.17], [11.72, 7.59, 27.15], [2.2, 3.62, 27.0], [6.52, 3.62, 26.97], [4.38, 5.57, 27.43], [4.38, 3.2, 27.75], [3.04, 1.17, 28.22], [5.75, 1.19, 28.26], [8.67, 4.47, 28.74], [10.74, 6.41, 28.86], [6.62, 6.41, 28.99], [8.7, 0.28, 29.22], [5.86, 3.72, 29.5], [2.96, 3.78, 29.48], [4.41, 1.84, 30.25], [8.71, 7.16, 30.78], [10.01, 5.11, 30.59], [7.37, 5.04, 30.75], [6.51, 1.29, 31.28], [2.23, 1.27, 30.99], [8.75, 3.08, 31.3], [8.78, 0.61, 31.63], [11.68, 6.56, 31.43], [5.76, 6.43, 31.73], [5.5, 3.68, 31.95], [2.83, 3.83, 31.88], [10.38, 4.84, 48.55], [3.13, 4.84, 48.8], [3.68, 6.14, 48.12], [5.33, 6.14, 48.04], [10.25, 6.14, 46.42], [11.87, 6.14, 46.47], [3.68, 4.84, 45.69], [5.33, 4.84, 45.67], [10.24, 4.84, 44.12], [3.15, 4.84, 44.13], [3.69, 6.13, 43.33], [5.33, 6.14, 43.32], [10.24, 6.14, 41.77], [11.88, 6.14, 41.78], [3.69, 4.84, 40.98], [5.33, 4.84, 40.97], [10.24, 4.84, 39.42], [3.15, 4.84, 39.43], [3.69, 6.13, 38.63], [5.33, 6.14, 38.62], [10.23, 6.14, 37.07], [11.88, 6.14, 37.09], [12.42, 7.44, 36.3], [5.34, 7.44, 36.25], [10.23, 4.84, 34.67], [3.16, 4.85, 34.76], [3.79, 6.15, 34.13], [5.32, 6.13, 33.96], [6.02, 4.84, 48.55], [7.49, 4.84, 48.8], [8.05, 6.14, 48.12], [9.69, 6.14, 48.04], [5.89, 6.14, 46.42], [7.51, 6.14, 46.47], [8.04, 4.84, 45.69], [9.69, 4.84, 45.67], [5.87, 4.84, 44.12], [7.51, 4.84, 44.13], [8.05, 6.13, 43.33], [9.69, 6.14, 43.32], [5.87, 6.14, 41.77], [7.51, 6.14, 41.78], [8.05, 4.84, 40.98], [9.69, 4.84, 40.97], [5.87, 4.84, 39.42], [7.51, 4.84, 39.43], [8.05, 6.13, 38.63], [9.69, 6.14, 38.62], [5.87, 6.15, 37.06], [7.51, 6.14, 37.07], [8.07, 7.43, 36.3], [9.69, 7.44, 36.29], [5.88, 4.85, 34.71], [7.51, 4.85, 34.72], [8.18, 6.13, 34.07], [9.69, 6.14, 33.99], [6.02, 2.24, 48.55], [7.49, 2.24, 48.8], [8.05, 3.54, 48.12], [9.69, 3.54, 48.04], [5.89, 3.54, 46.42], [7.51, 3.54, 46.47], [8.04, 2.24, 45.69], [9.69, 2.24, 45.67], [5.87, 2.24, 44.12], [7.51, 2.24, 44.13], [8.05, 3.54, 43.33], [9.69, 3.54, 43.32], [5.87, 3.54, 41.77], [7.51, 3.54, 41.78], [8.05, 2.24, 40.98], [9.69, 2.24, 40.97], [5.87, 2.24, 39.42], [7.51, 2.24, 39.43], [8.05, 3.54, 38.63], [9.69, 3.54, 38.62], [5.87, 3.54, 37.07], [7.52, 3.54, 37.08], [8.07, 4.84, 36.31], [9.69, 4.83, 36.29], [5.87, 2.21, 34.69], [7.5, 2.24, 34.71], [8.15, 3.55, 34.13], [9.65, 3.54, 34.0], [1.66, 2.24, 48.55], [3.13, 2.24, 48.8], [3.68, 3.54, 48.12], [5.33, 3.54, 48.04], [10.25, 3.54, 46.42], [3.15, 3.54, 46.47], [3.68, 2.24, 45.69], [5.33, 2.24, 45.67], [1.51, 2.24, 44.12], [3.15, 2.24, 44.13], [3.69, 3.54, 43.33], [5.33, 3.54, 43.32], [10.24, 3.54, 41.77], [3.15, 3.54, 41.78], [3.69, 2.24, 40.98], [5.33, 2.24, 40.97], [1.51, 2.24, 39.42], [3.15, 2.24, 39.43], [3.69, 3.54, 38.63], [5.33, 3.54, 38.62], [10.23, 3.53, 37.06], [3.15, 3.53, 37.08], [3.7, 4.84, 36.32], [5.34, 4.84, 36.28], [1.48, 2.22, 34.61], [3.14, 2.23, 34.69], [3.74, 3.56, 34.01], [5.34, 3.54, 33.96], [10.38, 7.43, 48.55], [11.86, 7.43, 48.8], [8.05, 0.94, 48.12], [0.97, 0.94, 48.04], [5.89, 0.94, 46.42], [7.51, 0.94, 46.47], [12.41, 7.43, 45.69], [5.33, 7.44, 45.67], [10.24, 7.43, 44.12], [11.88, 7.44, 44.13], [8.05, 0.94, 43.33], [0.97, 0.94, 43.32], [5.87, 0.94, 41.77], [7.51, 0.94, 41.78], [12.42, 7.43, 40.98], [5.33, 7.44, 40.97], [10.24, 7.43, 39.42], [11.88, 7.44, 39.43], [8.05, 0.94, 38.63], [0.97, 0.94, 38.62], [5.86, 0.94, 37.06], [7.51, 0.94, 37.08], [8.07, 2.23, 36.29], [9.69, 2.22, 36.26], [10.22, 7.43, 34.66], [11.87, 7.44, 34.74], [8.07, 0.93, 33.99], [0.89, 0.92, 33.84], [6.02, 7.43, 48.55], [7.49, 7.43, 48.8], [3.68, 0.94, 48.12], [5.33, 0.94, 48.04], [1.53, 0.94, 46.42], [3.15, 0.94, 46.47], [8.04, 7.43, 45.69], [9.69, 7.44, 45.67], [5.87, 7.43, 44.12], [7.51, 7.44, 44.13], [3.69, 0.94, 43.33], [5.33, 0.94, 43.32], [1.51, 0.94, 41.77], [3.15, 0.94, 41.78], [8.05, 7.43, 40.98], [9.69, 7.44, 40.97], [5.87, 7.43, 39.42], [7.51, 7.44, 39.43], [3.69, 0.94, 38.63], [5.33, 0.94, 38.62], [1.51, 0.94, 37.06], [3.15, 0.94, 37.07], [3.69, 2.25, 36.29], [5.33, 2.25, 36.28], [5.85, 7.45, 34.63], [7.5, 7.44, 34.66], [3.83, 0.95, 34.13], [5.32, 0.94, 33.98]], "largest_force_eV_per_A": 0.057}, "notes_on_the_results": {"warnings": ["Alone, the slab of FeGa₃ has states deep in its gap, as a face that isn't fully reconstructed does. Its bare levels, the dipole and the work may therefore be far from a real surface's, and so may the line-up where the crystals hardly bond.", "The joined cell has next to no gap in r²SCAN, so the offsets depend on how the states there are filled.", "The joined cell has rearranged, moving an atom of Ga in FeGa₃ by 1.9 Å, and another search could end elsewhere."]}, "run_times": ["structure search with the learned potential PET-MAD and D3 (280 atoms): 1,190 s on 16 vCPUs (AMD EPYC).", "r²SCAN+rVV10 potentials and edges of a bulk crystal in our DFT code, 2 runs (4 to 16 atoms): 3 to 7 s each on 16 vCPUs (AMD EPYC).", "HSE06 band edges of a bulk crystal in our DFT code (16 atoms): 9 s on 60 vCPUs (AMD EPYC).", "HSE06 band edges of a bulk crystal in our DFT code (4 atoms): 4 s on 16 vCPUs (AMD EPYC).", "r²SCAN+rVV10 relaxation of a slab in our DFT code, 5 runs (112 to 280 atoms): 89 to 2,299 s each on 16 vCPUs (Intel Xeon).", "r²SCAN+rVV10 single point of a slab in our DFT code, 2 runs (280 atoms): 325 to 478 s each on 60 vCPUs (Intel Xeon).", "r²SCAN+rVV10 single point of a slab in our DFT code, 3 runs (112 to 168 atoms): 90 to 520 s each on 16 vCPUs (Intel Xeon)."]}